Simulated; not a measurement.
{"formula": "Hf5Ru6Sn", "space_group": "Immm", "property": "orbital make-up of the electronic states", "method": {"name": "r²SCAN, with Löwdin's projections of the states", "program": "our DFT code", "known_error": "In our tests on 61 crystals, our DFT code and VASP agreed within 0.05 eV on a centre and 1 point on a share nine times in ten, but another choice of orbitals often changes a share by 10 to 60% of itself, and typically moves a centre by 0.1 eV, or by 0.3 for an early metal's d and 0.7 for a metal's p."}, "notes": ["Our DFT code projects the states on free atoms' orbitals, made orthogonal by Löwdin's method, and our own script averages over energy, so counts and shares are approximate.", "A shell's centre is the mean energy of the middle 80% of its filled states, over all its element's atoms, and its marks are the means around their 10% and 90% points. Its count includes its share of the bonds, so a formally empty shell has one too.", "Energies are from the Fermi level, and states are counted down to −12 eV, or −17 for Hf 5d, Sn 5s and Sn 5p. A shell may have gaps between its marks, so its centre is a mean and needn't be a level. Weight in a distant band can pull a mark far out, and the centre too.", "Densities of states are of both spins, and are converged to about 5%, except beside narrow peaks and in dips. Those at the Fermi level are averaged over about 0.1 eV, so beside a steep edge they take in its tail.", "The rest of the states lies in shells that aren't named, such as most elements' outer s, or in no orbital, as between the atoms. Most metals' empty p shells aren't projected on, so their neighbours' counts and shares take in part of that weight.", "These states are calculated without spin–orbit coupling, which would split Hf 5d and Sn 5p."], "structure": {"cell": {"a": 4.555, "b": 6.453, "c": 13.689}, "sites": [["Hf", "2a", 0, 0, 0], ["Hf", "4i", 0, 0, 0.3371], ["Hf", "4j", 0.5, 0, 0.168], ["Ru", "4h", 0, 0.2555, 0.5], ["Ru", "8l", 0, 0.2476, 0.1682], ["Sn", "2d", 0.5, 0, 0.5]], "relaxed_in": "r²SCAN", "starting_structure": "a guess, made by putting other elements into another crystal's structure, and relaxing or resizing it with learned potentials"}, "values": {"filled_shells": {"Hf 5d": {"electrons_per_atom": 2.8, "centre_eV": -3.19, "lower_mark_eV": -5.0, "upper_mark_eV": -1.4}, "Ru 4d": {"electrons_per_atom": 7.4, "centre_eV": -2.88, "lower_mark_eV": -4.6, "upper_mark_eV": -1.5}, "Sn 5s": {"electrons_per_atom": 1.2, "centre_eV": -9.0, "lower_mark_eV": -9.8, "upper_mark_eV": -3.8}, "Sn 5p": {"electrons_per_atom": 2.7, "centre_eV": -4.3, "lower_mark_eV": -6.1, "upper_mark_eV": -1.3}}, "states_at_the_fermi_level_per_eV_per_atom": 0.076, "mean_states_per_eV_per_atom_in_ranges_from_the_fermi_level": {"−1.5 to 0 eV": 0.43, "−0.3 to 0 eV": 0.082, "0 to 0.3 eV": 0.12, "0 to 1.5 eV": 0.73}, "shares_at_the_fermi_level_percent": {"Hf 5d": 44, "Ru 4d": 28, "Sn 5p": 9, "the rest": 18}, "states_at_the_fermi_level_per_eV_per_atom_of_its_element": {"Hf 5d": 0.081, "Ru 4d": 0.042, "Sn 5s": 0.001, "Sn 5p": 0.085}}, "ground_state": {"method": "r²SCAN", "program": "our DFT code", "energy_above_hull_meV_per_atom": 4, "magnetic_order": "none"}, "notes_on_the_results": {"notes": ["Within 1.5 eV of the Fermi level the density of states, per eV and atom and averaged over about 0.1 eV, is highest (1.16) at +0.85 eV. Within 1.5 eV of the Fermi level it is lowest (0.067) at −0.05 eV."]}, "run_times": {"this_property": ["Our DFT code, r²SCAN single point with density of states (12 atoms, 8×8×8 k-mesh, 15×15×15 k-mesh for the density of states): 1.9 min on 16 vCPUs (Intel Xeon)."]}}